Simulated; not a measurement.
{"material": "Pnma PtSi(101) on P-4m2 InGaAs₂(112) [zincblende (110)]", "family": "metals on semiconductors and insulators", "design": {"substrate": "InGaAs2", "film": "PtSi", "fit": 1}, "method": "One abrupt interface between two stoichiometric slabs in vacuum, at 0 K, with the film strained to the substrate. Indices are on the axes of each space group's standard setting. Each crystal was relaxed beforehand in r²SCAN+rVV10 in VASP. The learned potential PET-MAD ranked its faces and endings, and with D3 chose the arrangement, and but for magnetic metals and some other magnets set the film's thinning and inner displacements and each slab's far face, which DFT holds as they are. r²SCAN+rVV10 in our DFT code (PAW, 480 eV, dipole correction) relaxed up to 6 Å on each side of the interface, and the same atoms of each slab alone, for up to three pairs of endings. The values are those of the pair with the highest work of separation less the cost of its two cuts, which is the potential's less what the bare slabs gain in DFT. Band edges are those of the unstrained bulk crystals in HSE06, plus any spin–orbit shift from r²SCAN in VASP, lined up by the atoms' potentials in each slab's middle, and followed to the interface along any field there.", "check_against_measurements": {"summary": "The barriers were compared with published measurements on 249 pairs, whatever face was measured and with a pair's two barriers related by its measured gap, and were 0.45 eV off for electrons and 0.53 for holes (root mean square), with the largest misses on wide gaps. Their differences between two substrates under one metal beat predicting none, though for electrons only narrowly without the gaps of over 5 eV, but those between two metals on one substrate didn't: they were 0.44 eV off against 0.38, though 70% of those measured at 0.2 eV or more had the right sign. The works were compared with those of 62 pairs, mostly from liquid drops on ceramics or glass and then raised by 28% (the median by which the solid metals' calculated surface energies exceed their liquids' measured surface tensions), and were 0.76 J/m² too high on average, most of all on nitrides, SiC and diamond, and their differences were worse than predicting none (1.04 against 0.54 J/m²). The dipole is unchecked. Where two metals' barriers were calculated to differ by 0.65 eV or more, the measured difference was typically a third of that, so a ranking of metals is the calculation's, and may not hold in real contacts. The 25 electron barriers that were calculated at 0.6 eV or less, with 1.5 eV or more for holes, were 0.5 eV too low on average. About a fifth of the library was added after this comparison: most of its magnets, ordered alloys and semimetals, every crystal of over 24 atoms, and those with Pr, Nd or a noble gas. Eleven electron barriers with those metals, seven of them Cr's, were then 0.77 eV off, or 0.43 without Cr on BN, which was 2.2 eV too low. Three more were stopped unfinished.", "properties": {"electron barrier": {"bar": "missed, with an error in a change of substrate of 0.63 eV, against a bar of 0.40 and 1.31 for predicting no change", "least_change_taken_as_resolved": "0.65 eV"}, "hole barrier": {"bar": "missed, with an error in a change of substrate of 0.80 eV, against a bar of 0.40 and 1.71 for predicting no change", "least_change_taken_as_resolved": "0.8 eV"}}, "failed": {"a barrier's change between two metals on one substrate": "an error of 0.44 eV, against a bar of 0.40 and 0.38 for predicting no change", "work of separation": "an error in a change of 1.04 J/m², against a bar of 0.45 and 0.54 for predicting no change"}}, "known_limit": "Against measurements of liquid metals on crystals with a gap, this method's works of separation did worse than predicting no change. They are those of ideal, clean faces, and can be many times the measured ones, above all on diamond, SiC and nitrides.", "warnings": ["InGaAs₂ is a small ordered cell, which stands for a crystal whose mixed atoms are usually disordered. Its gap and band edges may differ from a random one's by a few tenths of an eV.", "Nothing tests how far the two crystals would react in time, or whether this interface could be grown. Other faces, endings or oxygen contents can give very different values."], "caution": "Some of these results are doubtful; see the notes after them.", "substrate": {"formula": "InGaAs2", "space_group": "P-4m2", "lattice_lengths_A": [4.129, 4.129, 5.929], "face": "(112)", "cells_in_the_ending": 1, "outer_planes_before_relaxing": "InGaAs₂, InGaAs₂ at 2.2 Å", "on_the_relaxed_bare_face": "each element's outermost atom lies at a depth of 0.0 Å for As, 0.7 Å for In and 0.8 Å for Ga", "hse06_gap_eV": 0.56, "r2scan_rvv10_gap_without_spin_orbit_coupling_eV": 0.33, "spin_orbit_coupling_included": true, "bare_ionisation_energy_eV": 5.05, "bare_electron_affinity_eV": 4.49}, "film": {"formula": "PtSi", "space_group": "Pnma", "lattice_lengths_A": [5.611, 3.606, 5.932], "face": "(101)", "cells_in_the_ending": 1, "outer_planes_before_relaxing": "Pt₂Si, Si at 0.9 Å, Si at 1.7 Å, Pt₂Si at 2.5 Å", "on_the_relaxed_bare_face": "each element's outermost atom lies at a depth of 0.0 Å for Si and 0.1 Å for Pt", "note": "The lattice lengths are the unstrained crystal's, and the bare levels the strained film's.", "bare_work_function_eV": 5.13}, "fit": "5 cells of PtSi(101) on 3 of InGaAs₂(112), with [10-1] along [11-1], in 145.8 Å² and 252 atoms; the film is strained by +1.9% and −2.9% in the plane and +0.9% along its normal", "values": {"electron_barrier_eV": 0.07, "hole_barrier_eV": 0.49, "work_of_separation_J_per_m2": 1.36, "shortest_distance_across_A": 2.39, "interface_dipole_eV": 0.58}, "standard_errors": {"electron_barrier_eV": 0.2, "hole_barrier_eV": 0.2, "interface_dipole_eV": 0.2}, "definitions": {"electron_barrier_eV": "The substrate's conduction edge less the Fermi level.", "hole_barrier_eV": "The Fermi level less the substrate's valence edge.", "work_of_separation_J_per_m2": "The energy to part the interface into two relaxed slabs, with the film still strained.", "shortest_distance_across_A": "The shortest distance between an atom of the substrate and one of the film.", "interface_dipole_eV": "How far joining raises the film's levels against the substrate's, from where a common vacuum level puts them.", "standard_errors": "Rough allowances for tied endings, a field in a slab, charge in r²SCAN's bands or a semimetal's gap on the k-mesh. They aren't statistical, and leave out the method's own error."}, "search": ["the learned potential PET-MAD, with D3's dispersion, relaxed 32 placings, and has a work of separation of 1.35 J/m² for this one", "InGaAs₂ ends, before relaxing and in one cell of its face, in InGaAs₂, InGaAs₂ at 2.2 Å", "PtSi ends, before relaxing and in one cell of its face, in Pt₂Si, Si at 0.9 Å, Si at 1.7 Å, Pt₂Si at 2.5 Å", "InGaAs₂'s indices are on its ordered cell's axes, and its (112) is the (110) face of its parent zincblende"], "other_endings": [], "bonding": "shortest distance across 2.39 Å (Si–As, the film's atom first); contacts within 1.17 times their covalent radii and 0.7 Å of both atoms' shortest: Si–As 1.4 per nm² at 2.39–2.43 Å, Pt–As 4.8 per nm² at 2.48–2.72 Å, Pt–Ga 2.1 per nm² at 2.60–2.69 Å, Si–Ga 0.7 per nm² at 2.68 Å, Pt–In 2.7 per nm² at 2.70–3.18 Å, Si–In 1.4 per nm² at 2.75–2.76 Å", "structure": {"cell_A": [[0.0, 8.321, 0.0], [-17.517, 0.0, 0.0], [0.0, 0.0, 48.0]], "symbols": "As In Ga As As In Ga As As In Ga As As In Ga As As In Ga As As In Ga As As In Ga As As In Ga As As In Ga As As In Ga As As In Ga As As In Ga As As In Ga As As In Ga As As In Ga As As In Ga As As In Ga As As In Ga As As In Ga As As In Ga As As In Ga As As In Ga As As In Ga As As In Ga As As In Ga As As In Ga As As In Ga As As In Ga As As In Ga As As In Ga As As In Ga As As In Ga As As In Ga As Pt Pt Si Si Si Si Pt Pt Pt Pt Si Si Si Si Pt Pt Pt Pt Si Si Si Si Pt Pt Pt Pt Si Si Si Si Pt Pt Pt Pt Si Si Si Si Pt Pt Pt Pt Si Si Si Si Pt Pt Pt Pt Si Si Si Si Pt Pt Pt Pt Si Si Si Si Pt Pt Pt Pt Si Si Si Si Pt Pt Pt Pt Si Si Si Si Pt Pt Pt Pt Si Si Si Si Pt Pt Pt Pt Si Si Si Si Pt Pt Pt Pt Si Si Si Si Pt Pt Pt Pt Si Si Si Si Pt Pt Pt Pt Si Si Si Si Pt Pt", "substrate_atoms": 132, "positions_from_the_learned_potential_A": [[-7.37, 1.68, 7.1], [-12.09, 3.92, 7.84], [-6.26, 8.0, 7.9], [-7.6, 6.08, 7.26], [-10.21, 7.96, 9.44], [-8.74, 1.8, 9.37], [-8.75, 5.97, 9.45], [-10.2, 3.97, 9.61], [-7.31, 5.92, 11.49], [-11.7, 8.09, 11.61], [-11.69, 3.9, 11.6], [-7.34, 1.92, 11.63], [-10.22, 3.85, 13.58], [-8.76, 6.02, 13.66], [-8.76, 1.86, 13.66], [-10.22, 8.18, 13.75], [-7.3, 1.8, 15.66], [-5.84, 3.97, 15.74], [-11.68, 8.13, 15.74], [-7.3, 6.13, 15.83], [-10.22, 8.08, 17.74], [-8.76, 1.92, 17.82], [-8.76, 6.08, 17.82], [-10.22, 4.09, 17.91], [-7.3, 6.03, 19.82], [-11.68, 8.19, 19.9], [-5.84, 4.03, 19.9], [-7.3, 2.04, 19.99], [-10.22, 3.98, 21.9], [-8.76, 6.15, 21.98], [-8.76, 1.98, 21.98], [-10.22, 8.31, 22.07], [-7.34, 1.92, 24.03], [-11.64, 4.04, 24.07], [-11.66, 8.28, 24.03], [-7.28, 6.22, 24.17], [-10.33, 8.05, 26.1], [-8.93, 1.92, 26.13], [-8.84, 6.12, 26.08], [-10.31, 4.15, 26.31], [-7.55, 6.1, 28.15], [-11.66, 8.15, 28.39], [-12.07, 4.19, 28.06], [-7.15, 2.35, 28.05], [-1.53, 1.68, 7.1], [-6.25, 3.92, 7.84], [-0.42, 8.0, 7.9], [-1.76, 6.08, 7.26], [-4.37, 7.96, 9.44], [-2.9, 1.8, 9.37], [-2.91, 5.97, 9.45], [-4.36, 3.97, 9.61], [-1.47, 5.92, 11.49], [-5.86, 8.09, 11.61], [-5.86, 3.9, 11.6], [-1.51, 1.92, 11.63], [-4.38, 3.85, 13.58], [-2.92, 6.02, 13.66], [-2.92, 1.86, 13.66], [-4.38, 8.18, 13.75], [-1.46, 1.8, 15.66], [-0.0, 3.97, 15.74], [-5.84, 8.13, 15.74], [-1.46, 6.13, 15.83], [-4.38, 8.08, 17.74], [-2.92, 1.92, 17.82], [-2.92, 6.08, 17.82], [-4.38, 4.09, 17.91], [-1.46, 6.03, 19.82], [-5.84, 8.19, 19.9], [-0.0, 4.03, 19.9], [-1.46, 2.04, 19.99], [-4.38, 3.98, 21.9], [-2.92, 6.15, 21.98], [-2.92, 1.98, 21.98], [-4.38, 8.31, 22.07], [-1.51, 1.92, 24.04], [-5.81, 4.04, 24.09], [-5.84, 8.26, 24.11], [-1.48, 6.28, 24.14], [-4.39, 8.2, 26.21], [-2.81, 1.99, 26.35], [-2.91, 6.21, 26.14], [-4.26, 4.19, 26.23], [-1.38, 6.1, 28.06], [-5.81, 8.09, 28.44], [-5.76, 4.42, 28.12], [-0.72, 2.43, 28.08], [-13.21, 1.68, 7.1], [-0.41, 3.92, 7.84], [-12.1, 8.0, 7.9], [-13.44, 6.08, 7.26], [-16.05, 7.96, 9.44], [-14.57, 1.8, 9.37], [-14.59, 5.97, 9.45], [-16.04, 3.97, 9.61], [-13.15, 5.92, 11.49], [-0.02, 8.09, 11.61], [-0.02, 3.9, 11.6], [-13.18, 1.92, 11.63], [-16.06, 3.85, 13.58], [-14.6, 6.02, 13.66], [-14.6, 1.86, 13.66], [-16.06, 8.18, 13.75], [-13.14, 1.8, 15.66], [-11.68, 3.97, 15.74], [-0.0, 8.13, 15.74], [-13.14, 6.13, 15.83], [-16.06, 8.08, 17.74], [-14.6, 1.92, 17.82], [-14.6, 6.08, 17.82], [-16.06, 4.09, 17.91], [-13.14, 6.03, 19.82], [-0.0, 8.19, 19.9], [-11.68, 4.03, 19.9], [-13.14, 2.04, 19.99], [-16.06, 3.98, 21.9], [-14.6, 6.15, 21.98], [-14.6, 1.98, 21.98], [-16.06, 8.31, 22.07], [-13.12, 1.92, 23.94], [-0.07, 4.09, 24.0], [-0.04, 8.27, 24.03], [-13.0, 6.26, 24.04], [-16.02, 8.15, 25.96], [-14.7, 2.04, 25.99], [-14.49, 6.24, 25.91], [-15.91, 4.31, 25.96], [-13.64, 6.12, 28.29], [-17.15, 8.01, 28.29], [-16.95, 4.6, 28.12], [-13.2, 1.97, 28.08], [-12.17, 4.52, 40.83], [-10.42, 0.45, 40.8], [-10.42, 2.88, 40.9], [-10.42, 6.38, 40.3], [-12.17, 0.13, 39.32], [-12.16, 3.65, 38.68], [-12.17, 6.11, 38.43], [-10.41, 2.02, 38.39], [-12.17, 0.21, 36.88], [-10.42, 4.41, 36.82], [-10.41, 6.84, 36.68], [-10.42, 2.01, 36.02], [-12.17, 4.09, 35.19], [-12.19, 7.58, 34.54], [-12.17, 1.69, 34.37], [-10.44, 5.88, 34.38], [-12.17, 4.11, 32.82], [-10.39, 8.27, 32.83], [-10.35, 2.43, 32.56], [-10.36, 5.88, 31.96], [-12.08, 7.94, 31.1], [-12.04, 3.05, 30.51], [-12.02, 5.53, 30.34], [-10.25, 1.41, 30.38], [-15.68, 4.52, 40.83], [-13.92, 0.45, 40.8], [-13.92, 2.88, 40.9], [-13.92, 6.38, 40.3], [-15.67, 0.13, 39.32], [-15.67, 3.65, 38.68], [-15.68, 6.11, 38.43], [-13.92, 2.02, 38.39], [-15.67, 0.21, 36.88], [-13.92, 4.41, 36.82], [-13.92, 6.84, 36.68], [-13.92, 2.01, 36.02], [-15.67, 4.09, 35.19], [-15.67, 7.59, 34.52], [-15.68, 1.7, 34.36], [-13.94, 5.9, 34.3], [-15.69, 4.16, 32.75], [-13.93, 8.29, 32.71], [-13.94, 2.46, 32.6], [-13.9, 5.9, 31.85], [-15.65, 7.98, 30.85], [-15.73, 3.12, 30.44], [-15.61, 5.59, 30.12], [-13.95, 1.51, 30.41], [-1.66, 4.52, 40.83], [-17.42, 0.45, 40.8], [-17.42, 2.88, 40.9], [-17.42, 6.38, 40.3], [-1.66, 0.13, 39.32], [-1.65, 3.65, 38.68], [-1.66, 6.11, 38.43], [-17.42, 2.02, 38.39], [-1.66, 0.21, 36.88], [-17.43, 4.41, 36.82], [-17.42, 6.84, 36.68], [-17.42, 2.01, 36.02], [-1.66, 4.09, 35.19], [-1.63, 7.56, 34.54], [-1.64, 1.68, 34.36], [-17.4, 5.92, 34.28], [-1.65, 4.11, 32.84], [-17.39, 8.26, 32.65], [-17.44, 2.44, 32.52], [-17.43, 5.87, 31.76], [-1.76, 7.92, 30.98], [-1.92, 3.14, 30.03], [-1.87, 5.5, 30.41], [-0.04, 1.45, 30.33], [-5.17, 4.52, 40.83], [-3.41, 0.45, 40.8], [-3.41, 2.88, 40.9], [-3.41, 6.38, 40.3], [-5.16, 0.13, 39.32], [-5.16, 3.65, 38.68], [-5.17, 6.11, 38.43], [-3.41, 2.02, 38.39], [-5.16, 0.21, 36.88], [-3.41, 4.41, 36.82], [-3.41, 6.84, 36.68], [-3.41, 2.01, 36.02], [-5.16, 4.09, 35.19], [-5.18, 7.58, 34.57], [-5.18, 1.68, 34.38], [-3.42, 5.86, 34.41], [-5.17, 4.06, 32.84], [-3.41, 8.25, 32.88], [-3.39, 2.4, 32.6], [-3.47, 5.88, 32.04], [-5.09, 7.83, 31.07], [-5.2, 3.04, 30.5], [-5.07, 5.45, 30.38], [-3.46, 1.41, 30.47], [-8.67, 4.52, 40.83], [-6.91, 0.45, 40.8], [-6.91, 2.88, 40.9], [-6.91, 6.38, 40.3], [-8.66, 0.13, 39.32], [-8.66, 3.65, 38.68], [-8.67, 6.11, 38.43], [-6.91, 2.02, 38.39], [-8.66, 0.21, 36.88], [-6.92, 4.41, 36.82], [-6.91, 6.84, 36.68], [-6.91, 2.01, 36.02], [-8.66, 4.09, 35.19], [-8.65, 7.56, 34.57], [-8.65, 1.67, 34.37], [-6.9, 5.91, 34.33], [-8.65, 4.15, 32.86], [-6.91, 8.23, 32.69], [-6.96, 2.42, 32.57], [-6.92, 5.82, 31.85], [-8.72, 7.88, 30.94], [-8.76, 3.14, 29.75], [-8.71, 5.49, 30.32], [-7.09, 1.46, 30.4]], "relaxed_positions_A": [[-7.37, 1.68, 7.1], [-12.09, 3.92, 7.84], [-6.26, 8.0, 7.9], [-7.6, 6.08, 7.26], [-10.21, 7.96, 9.44], [-8.74, 1.8, 9.37], [-8.75, 5.97, 9.45], [-10.2, 3.97, 9.61], [-7.31, 5.92, 11.49], [-11.7, 8.09, 11.61], [-11.69, 3.9, 11.6], [-7.34, 1.92, 11.63], [-10.22, 3.85, 13.58], [-8.76, 6.02, 13.66], [-8.76, 1.86, 13.66], [-10.22, 8.18, 13.75], [-7.3, 1.8, 15.66], [-5.84, 3.97, 15.74], [-11.68, 8.13, 15.74], [-7.3, 6.13, 15.83], [-10.22, 8.08, 17.74], [-8.76, 1.92, 17.82], [-8.76, 6.08, 17.82], [-10.22, 4.09, 17.91], [-7.3, 6.03, 19.82], [-11.68, 8.19, 19.9], [-5.84, 4.03, 19.9], [-7.3, 2.04, 19.99], [-10.22, 3.98, 21.9], [-8.76, 6.15, 21.98], [-8.76, 1.98, 21.98], [-10.22, 8.31, 22.07], [-7.36, 1.89, 24.03], [-11.65, 4.02, 24.07], [-11.68, 8.28, 24.02], [-7.26, 6.19, 24.15], [-10.33, 8.0, 26.04], [-8.91, 1.85, 26.17], [-8.86, 6.07, 26.02], [-10.33, 4.1, 26.31], [-7.64, 6.07, 28.11], [-11.47, 8.12, 28.42], [-12.11, 4.16, 28.05], [-7.19, 2.38, 28.1], [-1.53, 1.68, 7.1], [-6.25, 3.92, 7.84], [-0.42, 8.0, 7.9], [-1.76, 6.08, 7.26], [-4.37, 7.96, 9.44], [-2.9, 1.8, 9.37], [-2.91, 5.97, 9.45], [-4.36, 3.97, 9.61], [-1.47, 5.92, 11.49], [-5.86, 8.09, 11.61], [-5.86, 3.9, 11.6], [-1.51, 1.92, 11.63], [-4.38, 3.85, 13.58], [-2.92, 6.02, 13.66], [-2.92, 1.86, 13.66], [-4.38, 8.18, 13.75], [-1.46, 1.8, 15.66], [0.0, 3.97, 15.74], [-5.84, 8.13, 15.74], [-1.46, 6.13, 15.83], [-4.38, 8.08, 17.74], [-2.92, 1.92, 17.82], [-2.92, 6.08, 17.82], [-4.38, 4.09, 17.91], [-1.46, 6.03, 19.82], [-5.84, 8.19, 19.9], [0.0, 4.03, 19.9], [-1.46, 2.04, 19.99], [-4.38, 3.98, 21.9], [-2.92, 6.15, 21.98], [-2.92, 1.98, 21.98], [-4.38, 8.31, 22.07], [-1.53, 1.91, 24.05], [-5.8, 4.01, 24.11], [-5.84, 8.25, 24.12], [-1.48, 6.28, 24.14], [-4.43, 8.18, 26.23], [-2.81, 1.95, 26.4], [-2.93, 6.22, 26.13], [-4.26, 4.17, 26.25], [-1.42, 6.11, 28.05], [-5.85, 7.93, 28.45], [-5.8, 4.44, 28.14], [-0.69, 2.44, 28.07], [-13.21, 1.68, 7.1], [-0.41, 3.92, 7.84], [-12.1, 8.0, 7.9], [-13.44, 6.08, 7.26], [-16.05, 7.96, 9.44], [-14.57, 1.8, 9.37], [-14.59, 5.97, 9.45], [-16.04, 3.97, 9.61], [-13.15, 5.92, 11.49], [-0.02, 8.09, 11.61], [-0.02, 3.9, 11.6], [-13.18, 1.92, 11.63], [-16.06, 3.85, 13.58], [-14.6, 6.02, 13.66], [-14.6, 1.86, 13.66], [-16.06, 8.18, 13.75], [-13.14, 1.8, 15.66], [-11.68, 3.97, 15.74], [0.0, 8.13, 15.74], [-13.14, 6.13, 15.83], [-16.06, 8.08, 17.74], [-14.6, 1.92, 17.82], [-14.6, 6.08, 17.82], [-16.06, 4.09, 17.91], [-13.14, 6.03, 19.82], [0.0, 8.19, 19.9], [-11.68, 4.03, 19.9], [-13.14, 2.04, 19.99], [-16.06, 3.98, 21.9], [-14.6, 6.15, 21.98], [-14.6, 1.98, 21.98], [-16.06, 8.31, 22.07], [-13.15, 1.91, 23.93], [-0.08, 4.08, 24.01], [-0.04, 8.27, 24.03], [-13.01, 6.25, 24.04], [-16.03, 8.19, 25.98], [-14.67, 2.07, 26.03], [-14.5, 6.28, 25.91], [-15.89, 4.33, 25.96], [-13.66, 6.09, 28.32], [-17.19, 7.99, 28.3], [-16.98, 4.62, 28.11], [-13.11, 1.89, 28.07], [-12.18, 4.58, 40.83], [-10.42, 0.5, 40.8], [-10.42, 2.93, 40.9], [-10.42, 6.43, 40.3], [-12.17, 0.18, 39.32], [-12.17, 3.7, 38.68], [-12.18, 6.17, 38.43], [-10.42, 2.07, 38.39], [-12.17, 0.26, 36.88], [-10.42, 4.47, 36.82], [-10.42, 6.9, 36.68], [-10.42, 2.07, 36.02], [-12.17, 4.14, 35.19], [-12.19, 7.61, 34.54], [-12.18, 1.7, 34.38], [-10.44, 5.9, 34.37], [-12.17, 4.11, 32.82], [-10.39, 8.28, 32.85], [-10.37, 2.43, 32.57], [-10.35, 5.9, 31.93], [-12.11, 7.96, 31.1], [-12.06, 3.06, 30.49], [-12.05, 5.56, 30.34], [-10.31, 1.39, 30.43], [-15.68, 4.58, 40.83], [-13.92, 0.5, 40.8], [-13.92, 2.93, 40.9], [-13.92, 6.43, 40.3], [-15.67, 0.18, 39.32], [-15.67, 3.7, 38.68], [-15.68, 6.17, 38.43], [-13.92, 2.07, 38.39], [-15.67, 0.26, 36.88], [-13.93, 4.47, 36.82], [-13.92, 6.9, 36.68], [-13.92, 2.07, 36.02], [-15.67, 4.14, 35.19], [-15.68, 7.63, 34.53], [-15.67, 1.73, 34.35], [-13.94, 5.92, 34.32], [-15.69, 4.19, 32.77], [-13.96, 8.29, 32.74], [-13.95, 2.46, 32.59], [-13.91, 5.91, 31.87], [-15.66, 7.97, 30.84], [-15.71, 3.15, 30.46], [-15.63, 5.57, 30.13], [-13.97, 1.51, 30.41], [-1.67, 4.58, 40.83], [-17.43, 0.5, 40.8], [-17.43, 2.93, 40.9], [-17.43, 6.43, 40.3], [-1.66, 0.18, 39.32], [-1.66, 3.7, 38.68], [-1.67, 6.17, 38.43], [-17.42, 2.07, 38.39], [-1.66, 0.26, 36.88], [-17.43, 4.47, 36.82], [-17.42, 6.9, 36.68], [-17.43, 2.07, 36.02], [-1.66, 4.14, 35.19], [-1.64, 7.6, 34.54], [-1.64, 1.7, 34.38], [-17.41, 5.94, 34.29], [-1.66, 4.09, 32.84], [-17.41, 8.3, 32.67], [-17.44, 2.46, 32.5], [-17.43, 5.9, 31.77], [-1.76, 7.94, 30.98], [-1.86, 3.11, 30.05], [-1.84, 5.5, 30.42], [0.06, 1.45, 30.32], [-5.17, 4.58, 40.83], [-3.41, 0.5, 40.8], [-3.41, 2.93, 40.9], [-3.41, 6.43, 40.3], [-5.16, 0.18, 39.32], [-5.16, 3.7, 38.68], [-5.17, 6.17, 38.43], [-3.41, 2.07, 38.39], [-5.16, 0.26, 36.88], [-3.42, 4.47, 36.82], [-3.41, 6.9, 36.68], [-3.41, 2.07, 36.02], [-5.16, 4.14, 35.19], [-5.18, 7.61, 34.57], [-5.18, 1.71, 34.39], [-3.42, 5.89, 34.4], [-5.16, 4.09, 32.86], [-3.41, 8.3, 32.9], [-3.39, 2.43, 32.6], [-3.44, 5.92, 32.02], [-5.1, 7.88, 31.09], [-5.12, 3.13, 30.51], [-5.1, 5.53, 30.39], [-3.48, 1.43, 30.48], [-8.67, 4.58, 40.83], [-6.92, 0.5, 40.8], [-6.92, 2.93, 40.9], [-6.92, 6.43, 40.3], [-8.67, 0.18, 39.32], [-8.66, 3.7, 38.68], [-8.67, 6.17, 38.43], [-6.91, 2.07, 38.39], [-8.66, 0.26, 36.88], [-6.92, 4.47, 36.82], [-6.91, 6.9, 36.68], [-6.92, 2.07, 36.02], [-8.67, 4.14, 35.19], [-8.65, 7.59, 34.56], [-8.67, 1.7, 34.38], [-6.91, 5.91, 34.33], [-8.66, 4.13, 32.85], [-6.93, 8.27, 32.75], [-6.95, 2.44, 32.53], [-6.93, 5.85, 31.88], [-8.67, 7.92, 30.94], [-8.69, 3.06, 29.88], [-8.67, 5.48, 30.33], [-6.82, 1.39, 30.38]], "largest_force_eV_per_A": 0.074}, "notes_on_the_results": {"warnings": ["The Fermi level has reached r²SCAN's own conduction band, whose carriers hold it back, so the barriers are less sure. The edges are read just behind the relaxed atoms."]}, "run_times": ["structure search with the learned potential PET-MAD and D3 (252 atoms): 492 s on 16 vCPUs (AMD EPYC).", "r²SCAN+rVV10 potentials and edges of a bulk crystal in our DFT code (4 atoms): 6 s on 16 vCPUs (AMD EPYC).", "HSE06 band edges of a bulk crystal in our DFT code (4 atoms): 7 s on 16 vCPUs (AMD EPYC).", "r²SCAN+rVV10 relaxation of a slab in our DFT code, 3 runs (120 to 252 atoms): 255 to 1,823 s each on 16 vCPUs (AMD EPYC).", "r²SCAN+rVV10 single point of a slab in our DFT code (252 atoms): 447 s on 60 vCPUs (AMD EPYC).", "r²SCAN+rVV10 single point of a slab in our DFT code, 2 runs (120 to 132 atoms): 127 to 337 s each on 16 vCPUs (AMD EPYC)."]}